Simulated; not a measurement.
{"property": "how strain changes a point defect's energies", "host": "zinc-blende BN", "formula": "BN", "defect": "C on a site of N paired with Si on a site of B", "symbol": "C_N–Si_B", "method": "Plane-wave PAW DFT, in a supercell of 256 sites with one k-point away from Γ, Gaussian smearing of 0.01 eV and no symmetry, at 0 K and without vibrations, dispersion or spin–orbit coupling. Each charge starts from its own lowest site, structure and spin, which a search of many sites, rebonded shapes and random moves had found in r²SCAN and HSE06, without strain and with an older build. HSE06 relaxed the atoms to 0.005 eV/Å without strain, and to 0.01 at each strain of the series. DD-r²SCAN and r²SCAN each moved the atoms again, without strain. Each method has its own lattice and elastic constants, and its cutoff's middle is 510 eV in HSE06, 570 eV in DD-r²SCAN and 570 eV in r²SCAN. DD-r²SCAN is a dielectric-dependent global hybrid on r²SCAN, whose 22.4% of exact exchange is the inverse of r²SCAN's optical permittivity. G₀W₀ gives only the slope of the host's gap, on r²SCAN's orbitals and lattice and among 6×6×6 k-points. Each relaxed cell was searched for lower electronic states, with an open shell's net spin held. A strained one starts from the unstrained structure and magnetic order, so another form may come lower under strain. Dipoles come from the stress less the perfect supercell's, averaged over the defect's own symmetry. Charged formation energies have Kumagai and Oba's correction, with r²SCAN's static permittivity and its slope in the strain. Their dipoles take the band edge's own slope, in place of the program's estimated offset.", "known_error": "Against measurements, and as a share of their mean size, HSE06 missed the volumes of 12 dopants in Si, Ge, GaAs and diamond by 20% on average, the pressure shifts of 16 levels in Si, Ge, GaAs and InP by 19%, and the traceless dipoles of 6 defects in Si and diamond by 26%, with every clear sign right. Most of those levels' shifts are largely the band's own. No other host was checked, and so no oxide or nitride.", "definitions": "Strain and stress are positive in tension. The conventional cell's a lies along x and its b in the plane of x and y, and tensors are listed as xx, yy, zz, yz, xz and xy. The elastic dipole is minus the formation energy's slope in the strain, with the atoms' chemical potentials fixed. The relaxation volume is that energy's slope in the pressure, where 1 Å³ is 6.24 meV/GPa. It's the crystal's change of volume at a fixed number of sites. An atom's listed neighbours are only its nearest, and may leave out bonds that are over about a tenth longer. A charged defect's values depend on where its electrons go, and have the Fermi level tied to the valence band's top unless they name the conduction band. Where a strain splits either edge, dipoles and slopes take its mean, while the series takes the highest valence state and the lowest conduction one. Under biaxial strain the crystal is a film on the named plane with a free face, and under uniaxial stress a bar along the named direction with free sides, both by linear elasticity. Slopes are for the printed orientation under each equivalent plane or direction. The series takes at each sign the one that lowers the energy most, as if the defect could turn. Each charge is oriented and turned by itself, so the difference of two charges' printed slopes needn't be a level's.", "notes": [], "host_crystal": {"space_group": "F-43m", "a_b_c_Å": {"HSE06": [3.596, 3.596, 3.596], "DD-r²SCAN": [3.592, 3.592, 3.592], "r²SCAN": [3.61, 3.61, 3.61]}, "volume_per_atom_Å3": {"HSE06": 5.81, "DD-r²SCAN": 5.79, "r²SCAN": 5.88}, "bulk_modulus_GPa": {"HSE06": 404, "DD-r²SCAN": 411, "r²SCAN": 390}, "elastic_constants_in_HSE06_GPa": {"C11": 841, "C12": 186, "C44": 482}, "band_gap_eV": {"HSE06": 5.8, "DD-r²SCAN": 6.7, "r²SCAN": 5.0}, "gap_under_pressure_meV_per_GPa": {"HSE06": 3.3, "DD-r²SCAN": 3.8, "r²SCAN": 3.3, "G₀W₀": 5.0}, "dipole_to_add_per_unit_charge_for_the_conduction_band_in_HSE06_eV": [1.3, 1.3, 1.3, 0.0, 0.0, 0.0]}, "states": [{"charge": 1, "net_spin_μB": 1, "structure_in_HSE06": {"point_group_within_0.04_Å": "3m", "in_words": "One C has 3 B at 1.57 Å and 1 Si at 1.75 Å, and lies 0.22 Å from a site of N, which in the perfect crystal has 4 neighbours at a mean 1.56 Å. One Si has 3 N at 1.69 Å and 1 C at 1.75 Å, and lies on a site of B, which in the perfect crystal has 4 neighbours at a mean 1.56 Å. The largest moments, in μB, are 0.28 on C.", "nearest_atoms_Å": ["Si -0.51 0.51 -0.51", "C 0.51 -0.51 0.51", "B -0.57 -1.31 1.31", "B 1.31 0.57 1.31", "B 1.31 -1.31 -0.57", "N -1.48 -0.46 -1.48", "N 0.46 1.48 -1.48", "N -1.48 1.48 0.46"]}, "Bader_charges_and_volumes_in_HSE06": "C -2.40 e and 11.0 Å³; Si +3.13 e and 2.9 Å³; the perfect host's B +2.24 e and 1.5 Å³; the perfect host's N -2.24 e and 10.1 Å³", "elastic_dipole_eV": {"HSE06": [21.0, 21.0, 21.0, 2.5, -2.5, 2.5], "DD-r²SCAN": [21.3, 21.3, 21.3, 2.6, -2.6, 2.6], "r²SCAN": [20.9, 20.9, 20.9, 2.0, -2.0, 2.0]}, "relaxation_volume_Å3": {"HSE06": 8.3, "DD-r²SCAN": 8.3, "r²SCAN": 8.6}, "relaxation_volume_with_the_Fermi_level_at_the_conduction_band_Å3": {"HSE06": 8.9, "DD-r²SCAN": 8.9, "r²SCAN": 9.1}, "slopes_of_the_formation_energy": {"meV_per_%_of_biaxial_strain": {"(0 0 1), (0 1 0), (1 0 0)": {"HSE06": -328, "DD-r²SCAN": -334, "r²SCAN": -329}}, "meV_per_%_of_strain_under_uniaxial_stress": {"[1 1 0], [1 0 -1], [0 1 1]": {"HSE06": -190, "DD-r²SCAN": -194, "r²SCAN": -185}, "[1 -1 0], [0 1 -1], [1 0 1]": {"HSE06": -141, "DD-r²SCAN": -143, "r²SCAN": -146}}}}, {"charge": 0, "net_spin_μB": 0, "structure_in_HSE06": {"point_group_within_0.04_Å": "3m", "in_words": "One C has 3 B at 1.55 Å and 1 Si at 1.68 Å, and lies 0.15 Å from a site of N, which in the perfect crystal has 4 neighbours at a mean 1.56 Å. One Si has 1 C at 1.68 Å and 3 N at 1.70 Å, and lies on a site of B, which in the perfect crystal has 4 neighbours at a mean 1.56 Å.", "nearest_atoms_Å": ["Si -0.49 0.49 -0.49", "C 0.49 -0.49 0.49", "B -0.49 -1.33 1.33", "B 1.33 0.49 1.33", "B 1.33 -1.33 -0.49", "N -1.48 -0.47 -1.48", "N 0.47 1.48 -1.48", "N -1.48 1.48 0.47"]}, "Bader_charges_and_volumes_in_HSE06": "C -2.74 e and 11.3 Å³; Si +3.14 e and 2.8 Å³", "elastic_dipole_eV": {"HSE06": [21.3, 21.3, 21.3, -0.2, 0.2, -0.2], "DD-r²SCAN": [21.6, 21.6, 21.6, -0.2, 0.2, -0.2], "r²SCAN": [20.9, 20.9, 20.9, -0.3, 0.3, -0.3]}, "relaxation_volume_Å3": {"HSE06": 8.4, "DD-r²SCAN": 8.4, "r²SCAN": 8.6}, "slopes_of_the_formation_energy": {"meV_per_%_of_biaxial_strain": {"(0 0 1), (0 1 0), (1 0 0)": {"HSE06": -332, "DD-r²SCAN": -339, "r²SCAN": -329}}, "meV_per_%_of_strain_under_uniaxial_stress": {"[1 1 0], [1 0 -1], [0 1 1]": {"HSE06": -165, "DD-r²SCAN": -169, "r²SCAN": -163}, "[1 -1 0], [0 1 -1], [1 0 1]": {"HSE06": -170, "DD-r²SCAN": -173, "r²SCAN": -168}}}}], "levels": [{"transition": "(+1/0)", "notes": ["In HSE06 and r²SCAN it lies outside the gap."], "above_the_valence_band_eV": {"HSE06": 0.0, "DD-r²SCAN": 0.33, "r²SCAN": -0.29}, "growth_of_its_distance_from_the_valence_band_meV_per_GPa": {"HSE06": 1, "DD-r²SCAN": 1, "r²SCAN": 0}, "growth_of_its_distance_from_the_conduction_band_meV_per_GPa": {"HSE06": 3, "DD-r²SCAN": 3, "r²SCAN": 3}}], "agreement_of_the_methods": "Each of the defect's volumes and slopes has 3 methods. Of the 9 that aren't close to zero, they agree on every sign, and their range is a median 3% of the largest size.", "series_in_HSE06": {"hydrostatic_pressure": {"volume_change_%": [-1.5, 0.0, 1.5], "pressure_GPa": [6.24, 0.0, -5.89], "band_gap_eV": [5.824, 5.805, 5.784], "charge_+1": {"change_in_formation_energy_meV": [319, 0, -311], "the_same_at_the_conduction_band_meV": [339, 0, -332], "mean_distance_from_C_to_its_3_nearest_B_Å": [1.559, 1.566, 1.573], "mean_distance_from_Si_to_its_3_nearest_N_Å": [1.679, 1.686, 1.692]}, "charge_0": {"change_in_formation_energy_meV": [324, 0, -315], "mean_distance_from_C_to_its_3_nearest_B_Å": [1.541, 1.549, 1.556], "mean_distance_from_Si_to_its_1_nearest_C_Å": [1.676, 1.683, 1.69]}, "(+1/0)_above_the_valence_band_eV": [0.002, -0.003, -0.007], "notes": ["At 0 and +1.5%, (+1/0) lies in the valence band, so the charge +1 isn't stable in the gap there, though the supercell holds it."]}, "biaxial_strain_on_(0 0 1)_unless_another_is_named": {"strain_%": [-2.0, -1.0, 0.0, 1.0, 2.0], "stress_GPa": [-20.32, -9.8, 0.0, 9.12, 17.6], "volume_change_per_unit_strain": 1.56, "band_gap_eV": [5.566, 5.687, 5.805, 5.522, 5.257], "rise_of_the_valence_top_beyond_its_mean_slope_meV": [110, 52, 0, 95, 186], "what_spin–orbit_coupling_would_add_to_that_rise_meV": [-1, -1, 0, -8, -7], "charge_+1": {"change_in_formation_energy_meV": [706, 361, 0, -248, -519], "the_same_at_the_conduction_band_meV": [467, 244, 0, -530, -1066], "mean_distance_from_C_to_its_3_nearest_B_Å": [1.556, 1.56, 1.566, 1.575, 1.586], "mean_distance_from_Si_to_its_3_nearest_N_Å": [1.673, 1.679, 1.686, 1.693, 1.7]}, "charge_0": {"change_in_formation_energy_meV": [676, 335, 0, -329, -652], "mean_distance_from_C_to_its_3_nearest_B_Å": [1.534, 1.541, 1.549, 1.556, 1.564], "mean_distance_from_Si_to_its_1_nearest_C_Å": [1.669, 1.676, 1.683, 1.691, 1.698]}, "(+1/0)_above_the_valence_band_eV": [-0.032, -0.029, -0.003, -0.084, -0.135], "notes": ["At -2%, -1%, 0, +1% and +2%, (+1/0) lies in the valence band, so the charge +1 isn't stable in the gap there, though the supercell holds it."]}, "uniaxial_stress_along_[1 1 0]_unless_another_is_named": {"strain_%": [-1.0, 0.0, 1.0], "stress_GPa": [-9.84, 0.0, 9.25], "volume_change_per_unit_strain": 0.79, "band_gap_eV": [5.718, 5.805, 5.655], "rise_of_the_valence_top_beyond_its_mean_slope_meV": [53, 0, 47], "what_spin–orbit_coupling_would_add_to_that_rise_meV": [-7, 0, -7], "charge_+1": {"direction": ["[1 -1 0]", null, "[1 1 0]"], "change_in_formation_energy_meV": [179, 0, -140], "the_same_at_the_conduction_band_meV": [92, 0, -289], "mean_distance_from_C_to_its_3_nearest_B_Å": [1.566, 1.566, 1.572], "mean_distance_from_Si_to_its_3_nearest_N_Å": [1.683, 1.686, 1.69]}, "charge_0": {"direction": ["[1 1 0]", null, "[1 -1 0]"], "change_in_formation_energy_meV": [167, 0, -168], "mean_distance_from_C_to_its_3_nearest_B_Å": [1.543, 1.549, 1.551], "mean_distance_from_Si_to_its_1_nearest_C_Å": [1.682, 1.683, 1.689]}, "(+1/0)_above_the_valence_band_eV": [-0.015, -0.003, -0.031], "notes": ["At -1%, 0 and +1%, (+1/0) lies in the valence band, so the charge +1 isn't stable in the gap there, though the supercell holds it."]}}, "run_times": ["HSE06 relaxation and search for lower states of the perfect supercell, in the DFT code (256 atoms): 29 s on one H200.", "HSE06 relaxation and search for lower states, in the DFT code, 2 runs (256 atoms): 29 to 33 s each on one H100.", "HSE06 relaxations and searches for lower states under strain of the perfect supercell, in the DFT code (256 atoms): 44 s on one H100.", "HSE06 relaxations and searches for lower states under strain of the perfect supercell, in the DFT code, 3 runs (256 atoms): 42 to 103 s each on one H200.", "HSE06 relaxations and searches for lower states under strain, in the DFT code, 2 runs (256 atoms): 165 to 227 s each on one H100.", "DD-r²SCAN relaxation and search for lower states of the perfect supercell, in the DFT code (256 atoms): 29 s on one H200.", "DD-r²SCAN relaxation and search for lower states, in the DFT code, 2 runs (256 atoms): 39 to 41 s each on one H100.", "r²SCAN relaxation and search for lower states of the perfect supercell, in the DFT code (256 atoms): 100 s on 8 vCPUs (AMD EPYC).", "r²SCAN relaxation and search for lower states, in the DFT code, 2 runs (256 atoms): 152 to 230 s each on 8 vCPUs (AMD EPYC 9755)."]}